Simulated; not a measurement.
{"formula": "Ag3AsSe4", "space_group": "I-42m", "property": "lattice thermal conductivity", "of": {"temperature_K": 300}, "method": {"name": "harmonic phonons by finite displacements in r²SCAN+rVV10", "program": "Our DFT code for the forces and phonopy 4.13 for the interpolation, with our own scripts for the force constants and sums", "known_error": "In our tests of r²SCAN, 11 of 136 crystals with a measured structure had an imaginary mode, and in 7 crystals whose lowest mode was at 20i to 73i cm⁻¹, VASP's lay within 9 cm⁻¹ of it."}, "notes": ["The electrons are smeared by 0.15 eV, which weakens any anomaly that comes from the Fermi surface.", "In a metal an imaginary mode can depend on the functional: in our test on a compound without moments, one of about 70i cm⁻¹ in r²SCAN was a real 75 in PBEsol.", "The k-points can move a metal's low modes far: in our tests a denser mesh raised one by half in one metal, and made a large imaginary one real in another.", "The remaining notes are on the crystal's structure and ground state.", "r²SCAN+rVV10 puts Cu's and Ag's filled d levels too high, so such a compound's gap is typically 0.6 to 1.1 eV too narrow, and can close."], "structure": {"cell": {"a": 5.969, "c": 11.518}, "sites": [["Ag", "2a", 0, 0, 0], ["Ag", "4d", 0, 0.5, 0.25], ["As", "2b", 0, 0, 0.5], ["Se", "8i", 0.2289, 0.2289, 0.3814]], "relaxed_in": "r²SCAN+rVV10", "starting_structure": "a guess, made by putting other elements into another crystal's structure, and relaxing or resizing it with learned potentials"}, "values": {"conductivity_W_per_m_K": null}, "ground_state": {"method": "r²SCAN+rVV10", "program": "our DFT code", "energy_above_hull_meV_per_atom": 58, "magnetic_order": "none"}, "notes_on_the_results": {"notes": ["No conductivity was calculated, since the Boltzmann equation needs every phonon to be real.", "There are imaginary modes at 3 of the 4 wavevectors that were calculated. The lowest calculated mode is 24i cm⁻¹ at Γ. It has 68% of its kinetic energy on Ag and 31% on Se, and moves the atoms mostly perpendicular to c. Ag moves furthest. So the crystal, as calculated, would probably distort at 0 K, unless zero-point motion prevents it. Heat can make such a structure stable, which harmonic phonons can't show.", "The remaining notes are on the crystal's structure and ground state.", "Another structure of this formula, one built by analogy with a form of Ag₃PSe₄, in space group Pmn2_1, lies 19 meV per atom below the crystal."]}, "run_times": {"this_property": ["Our DFT code, r²SCAN+rVV10 single point (8 atoms, 576 k-points): 47 s on 4 vCPUs (AMD EPYC).", "Our DFT code, r²SCAN+rVV10 single point, 69 runs: from 22 s (8 atoms, 1,024 k-points) to 2.7 min (16 atoms, 512 k-points) on 16 vCPUs (AMD EPYC), summing to 1.7 h.", "phonopy, phonon spectrum and thermal properties from given force constants (8 atoms): 2 s on 4 vCPUs (Intel Xeon).", "phonopy, phonon density of states from given force constants (8 atoms): 1 s on 4 vCPUs (Intel Xeon).", "Together these used 27 vCPU-hours."]}}